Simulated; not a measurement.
{"series": "Al in place of W at the dislocations of W", "what_changes": "the dislocation", "about": "These values are gathered from the members' own records, and the series may have further members that aren't given here. A pair of members is compared in the methods that have both. The methods disagree on it if two put it in opposite orders, each by more than any stated margin, and it's otherwise too close to tell if one is within that margin. Signs are counted likewise. A percentage is null where the mean size is within the margin. Agreement between methods doesn't show that they're right.", "quantities": [{"quantity": "the binding energy at the best place found, in eV (positive for attraction)", "methods_and_checks": ["Plane-wave PAW DFT, on periodic arrays of dislocations 1 to 4 nm apart. PBEsol relaxed the structures, or RPBE those of Fe, Co and Ni, and the other methods are single points. This kind of calculation narrowly missed its check against measurements. r²SCAN gave 9 of 13 bindings within a factor of 1.5 (median error 18%), while H in Al, N in Fe, O in Ta and Ag in Al were 36 to 70% too weak. Differences between like cases had 13 of 16 signs right, but a median error of 53%, where 50% was allowed. That covers only the hosts Al, Fe, Ni, Cu, Ag, Ta and W."], "members": [{"member": "1/2⟨111⟩ 71° mixed dislocation", "PBEsol": 0.65, "r²SCAN": 0.69, "RPBE": 0.62}, {"member": "1/2⟨111⟩ edge dislocation", "PBEsol": 0.71, "r²SCAN": 0.83, "RPBE": 0.71}, {"member": "1/2⟨111⟩ screw dislocation", "PBEsol": 0.48, "r²SCAN": 0.53, "RPBE": 0.49}, {"member": "⟨100⟩ edge dislocation", "PBEsol": 1.25, "r²SCAN": 1.33, "RPBE": 1.21}], "agreement": {"margin": 0.03, "all methods": {"on_each_member's_sign": {"agree": 4, "disagree": 0}, "on_each_pair's_order": {"agree": 6, "disagree": 0}}, "r²SCAN against PBEsol": {"on_each_member's_sign": {"agree": 4, "disagree": 0}, "on_each_pair's_order": {"agree": 6, "disagree": 0}, "mean_difference": 0.0725, "mean_absolute_difference_as_percent_of_the_mean_size": 9.4, "mean_absolute_difference_in_changes_between_members_as_percent_of_their_mean_size": 11.4}, "RPBE against PBEsol": {"on_each_member's_sign": {"agree": 4, "disagree": 0}, "on_each_pair's_order": {"agree": 6, "disagree": 0}, "mean_difference": -0.015, "mean_absolute_difference_as_percent_of_the_mean_size": 2.6, "mean_absolute_difference_in_changes_between_members_as_percent_of_their_mean_size": 7.6}}}]}